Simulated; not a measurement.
{"subject": "a clean grain boundary", "material": "CoSi2 (fluorite)", "boundary": "Σ9 (114)[1-10] symmetric tilt boundary", "method": "Plane-wave PAW DFT in our DFT code, at 0 K, without vibrations or spin–orbit coupling. The cell is a periodic bicrystal of 126 atoms, with two equivalent boundaries about 13 Å apart. r²SCAN relaxed its atoms (to 0.01 eV/Å, from a shaken start in place of the program's test for saddles) and its third vector, with the other two held at r²SCAN's bulk lattice. The boundary's energy is the bicrystal's excess over the perfect crystal, on the same k-points in the plane. The work of separation is the energy to part one boundary into two faces in the same repeat, so it has no plastic work and no larger reconstruction. The faces are as the cut leaves them, and may keep part of the boundary. r²SCAN relaxed the faces on a coarser mesh, and their energy is on the bicrystal's. The values in PBEsol and RPBE are single points on r²SCAN's structures, scaled evenly to each method's own bulk volume. The bicrystal's mesh has 64 k-points, a Gaussian smearing of 0.15 eV is extrapolated to none, and the smooth cutoff's middle is 510 eV in r²SCAN, 450 eV in PBEsol and 450 eV in RPBE. The search for lower electronic states was on for these energies.", "search": "Potentials only proposed the structures. 591 trials, many with annealing, varied the grains' slide and the boundary's number of atoms, in one coincidence cell alone, at the crystal's own composition. Most ran on the learned potential NEP89, and the learned potential PET-MAD ranked the best. The first two searches, which were independent, ended on the same energy. r²SCAN relaxed 4 candidates, and this is the lowest that ended soundly, or the simplest within 0.003 J/m² plus 0.7% of it. The cut is the weakest that the potential found among 100 flat and wavy ones, with the two weakest compared in r²SCAN.", "lab_check": "Our energies of conducting compounds' boundaries have no lab check, as we found no usable measurement.", "our_tests": "These are of samples from all our crystals. Of 62 boundaries searched again, about three times as long and from other seeds, 4 fell by 3 to 5% in energy and no other by over 1%. In 30, grains 1.7 times as thick changed the energy by 1.3% on average (at most 6.5%), and the excess volume by 0.03 Å (10% of its mean). Relaxing 13 again, with no symmetry and the program's own tolerances and test for saddles, left 12 within 0.5%, while one grain of the other transformed. On six, VASP's r²SCAN was within 3% of our DFT code's in the work of separation, and in the energy within 4%, or 0.003 J/m² for a twin of 0.02.", "doubts": ["Its work of separation is an upper bound, as a larger repeat or a further search may find a weaker cut.", "Some of these results are doubtful; see the notes after them."], "geometry": {"relation": "The upper grain is the lower one turned by 180° about the boundary's normal.", "disorientation_deg": 38.9, "lower_grain's_directions": {"x": "[1-10]", "y": "[22-1]"}, "r²SCAN_lattice_constants_A": [5.316, 5.316, 5.316], "in_series": ["symmetric tilt about [1-10], at 38.9° (the tilt angle, which is 0° on (001))", "the misorientation of the (114) twin, on other planes through [1-10], at 0.0° (the plane's inclination to (114))"]}, "boundary_energy_J_m2": {"r²SCAN": 1.242, "PBEsol": 1.201, "RPBE": 1.036}, "work_of_separation_J_m2": {"r²SCAN": 3.3, "PBEsol": 3.52, "RPBE": 2.67}, "agreement": "The methods agree on the sign of the boundary's energy, and span 17% of r²SCAN's value. The methods agree on the sign of the work of separation, and span 26% of r²SCAN's value.", "r²SCAN_form": {"about": "A bond joins unlike atoms within 2.88 Å, so any between like atoms go uncounted. An atom is disturbed if its nearest shells, of twelve or more atoms, lie, as a root mean square, over a tenth of the shortest bond from their places in either grain. A hole's radius is the distance from its middle to the nearest nucleus. Counts are for one boundary.", "excess_volume_A3_per_A2": 0.3, "repeat_in_coincidence_cells": 1, "repeat's_area_A2": 59.9, "the_boundary's_plane_is": "no mirror or glide plane", "disturbed_atoms_per_nm2": 43.4, "net_bonds_missing_per_nm2": 5.0, "bonds_cut_in_separation_per_nm2": 23.4, "shortest_distances_A": {"bicrystal": {"Co–Co": 2.43, "Co–Si": 2.16, "Si–Si": 2.32}, "bulk": {"Co–Co": 3.76, "Co–Si": 2.3, "Si–Si": 2.66}}, "roomiest_hole's_radius_A": {"bicrystal": 2.3, "bulk": 2.3}}, "r²SCAN_sites": {"about": "The 12 most disturbed of the boundary's unlike sites, and then the bulk's.", "columns": ["element", "height_over_the_boundary_A", "in_each_repeat", "bonds", "shortest_bond_A", "mean_bond_A", "voronoi_volume_A3", "bader_charge_e"], "rows": [["Si", -0.3, 1, 4, 2.23, 2.24, 15.1, 0.35], ["Si", -0.36, 1, 3, 2.16, 2.22, 14.9, 0.21], ["Si", -0.32, 1, 4, 2.4, 2.48, 15.4, 0.23], ["Co", -0.22, 1, 7, 2.21, 2.28, 11.7, -1.06], ["Co", -0.37, 1, 9, 2.23, 2.45, 11.9, -0.61], ["Si", 0.96, 1, 4, 2.19, 2.25, 13.4, 0.59], ["Co", 0.92, 1, 7, 2.23, 2.31, 11.3, -0.87], ["Co", -1.51, 1, 7, 2.22, 2.33, 11.6, -0.86], ["Si", 0.83, 1, 3, 2.21, 2.26, 13.4, 0.4], ["Si", -1.49, 1, 3, 2.21, 2.28, 13.4, 0.38], ["Si", -0.85, 1, 4, 2.23, 2.34, 13.8, 0.41], ["Co", 1.23, 1, 7, 2.25, 2.39, 13.0, -0.57], ["Co", "bulk", null, 8, 2.3, 2.3, 10.6, -1.16], ["Si", "bulk", null, 4, 2.3, 2.3, 13.5, 0.58]]}, "r²SCAN_other_forms": [{"repeat_in_coincidence_cells": 1, "boundary_energy_J_m2": 1.309, "excess_volume_A3_per_A2": 0.26}, {"repeat_in_coincidence_cells": 1, "boundary_energy_J_m2": 1.348, "excess_volume_A3_per_A2": 0.34}], "r²SCAN_structure": {"about": "The relaxed bicrystal, in Cartesian Å. One boundary lies at z = 13.45, and the other at about 0.", "cell": [[3.759, 0.0, 0.0], [0.0, 15.947, 0.0], [0.0, 0.0, 26.902]], "atoms": ["Si 1.89 12.02 0.83", "Co 3.74 8.29 0.92", "Si 1.81 4.23 0.96", "Si 0.02 13.79 1.16", "Co 2.25 1.92 1.23", "Si 3.72 5.97 1.42", "Co 0.01 11.49 1.86", "Si 1.98 15.56 1.89", "Si 1.86 7.71 2.16", "Si 0.23 1.45 2.58", "Co 1.85 5.51 2.74", "Si 0.01 9.41 2.84", "Co 0.10 15.13 3.06", "Si 1.96 3.22 3.25", "Si 1.90 11.15 3.25", "Si 0.05 12.92 3.77", "Si 3.75 5.00 3.94", "Co 1.89 8.99 4.04", "Si 1.96 14.73 4.44", "Co 0.08 2.74 4.46", "Si 1.89 6.77 4.62", "Si 0.07 0.50 5.05", "Co 1.93 12.53 5.05", "Si 0.01 8.51 5.24", "Si 1.95 2.32 5.76", "Co 0.01 6.28 5.83", "Si 1.92 10.36 5.84", "Si 0.05 12.09 6.34", "Co 1.95 0.09 6.35", "Si 0.04 4.04 6.40", "Si 1.95 13.83 6.97", "Si 1.90 5.80 7.03", "Co 0.04 9.89 7.06", "Si 0.07 15.63 7.65", "Si 0.03 7.65 7.66", "Co 1.92 3.61 7.69", "Co 0.07 13.38 8.24", "Si 1.93 1.40 8.27", "Si 1.92 9.39 8.28", "Co 1.91 7.16 8.85", "Si 0.06 11.17 8.94", "Si 0.04 3.22 8.97", "Si 1.95 12.91 9.49", "Si 1.91 4.96 9.55", "Co 0.05 1.03 9.62", "Si 0.03 6.70 10.05", "Si 0.12 14.71 10.08", "Co 1.94 10.68 10.18", "Si 1.92 8.46 10.73", "Si 1.92 0.64 10.83", "Co 0.02 4.56 10.94", "Co 2.01 14.32 11.35", "Si 0.06 10.19 11.46", "Si 0.03 2.26 11.58", "Si 1.97 12.05 11.93", "Co 0.03 7.87 11.95", "Si 1.90 4.02 11.96", "Si 0.11 13.83 12.60", "Co 1.90 1.88 13.08", "Si 1.90 15.59 13.09", "Si 0.02 5.53 13.13", "Si 1.91 7.68 13.15", "Co 0.09 11.69 13.23", "Si 1.87 3.92 14.28", "Co 0.02 7.66 14.37", "Si 1.95 11.71 14.41", "Si 3.74 2.16 14.61", "Co 1.51 14.03 14.68", "Si 0.04 9.98 14.87", "Co 3.75 4.45 15.31", "Si 1.78 0.39 15.34", "Si 1.90 8.24 15.62", "Si 3.53 14.50 16.03", "Co 1.91 10.44 16.19", "Si 3.75 6.54 16.29", "Co 3.66 0.82 16.51", "Si 1.79 12.73 16.70", "Si 1.86 4.80 16.70", "Si 3.71 3.02 17.22", "Si 0.01 10.95 17.39", "Co 1.87 6.96 17.49", "Si 1.80 1.22 17.89", "Co 3.68 13.21 17.91", "Si 1.87 9.17 18.07", "Si 3.69 15.44 18.50", "Co 1.83 3.42 18.51", "Si 3.75 7.43 18.69", "Si 1.81 13.63 19.21", "Co 3.74 9.67 19.28", "Si 1.84 5.59 19.29", "Si 3.71 3.86 19.79", "Co 1.81 15.85 19.80", "Si 3.72 11.90 19.86", "Si 1.81 2.12 20.42", "Si 1.86 10.14 20.48", "Co 3.72 6.06 20.51", "Si 3.69 0.32 21.10", "Si 3.73 8.29 21.11", "Co 1.84 12.34 21.14", "Co 3.69 2.56 21.70", "Si 1.83 14.55 21.72", "Si 1.84 6.55 21.73", "Co 1.85 8.79 22.30", "Si 3.70 4.77 22.39", "Si 3.72 12.72 22.42", "Si 1.81 3.03 22.94", "Si 1.85 10.98 23.00", "Co 3.71 14.92 23.07", "Si 3.73 9.25 23.50", "Si 3.64 1.23 23.53", "Co 1.82 5.27 23.63", "Si 1.84 7.48 24.18", "Si 1.84 15.31 24.28", "Co 3.74 11.39 24.39", "Co 1.75 1.62 24.80", "Si 3.70 5.76 24.91", "Si 3.73 13.69 25.03", "Si 1.79 3.89 25.38", "Co 3.73 8.08 25.40", "Si 1.86 11.93 25.42", "Si 3.65 2.12 26.05", "Co 1.86 14.07 26.53", "Si 1.86 0.35 26.54", "Si 3.74 10.41 26.58", "Si 1.85 8.26 26.60", "Co 3.67 4.26 26.68"]}, "notes_on_the_results": {"doubts": ["So one of another composition may be lower.", "In r²SCAN, PBEsol and RPBE the cleaved cell is spin-polarised."]}, "run_times": ["search for the boundary's low forms, on the learned potential NEP89 (in LAMMPS) and the learned potential PET-MAD, 2 runs: 583 to 687 s each on 16 vCPUs (AMD EPYC, Intel Xeon).", "r²SCAN relaxation of the bulk, in our DFT code (3 atoms): 19 s on 16 vCPUs (AMD EPYC).", "r²SCAN relaxation of one form of the boundary, with single points of it and of the perfect crystal, in our DFT code, 4 runs (126 atoms): 654 to 865 s each on 16 vCPUs (AMD EPYC).", "r²SCAN single points of the bicrystal and the perfect crystal, in our DFT code, 3 runs (126 atoms): 528 to 1,046 s each on 32 vCPUs (AMD EPYC).", "search for the weakest cut, on the learned potential PET-MAD (126 atoms): 191 s on 16 vCPUs (AMD EPYC).", "r²SCAN relaxation and single point of the cleaved cell, in our DFT code, 2 runs (126 atoms): 3,425 to 4,921 s each on 32 vCPUs (AMD EPYC).", "PBEsol relaxation of the bulk, in our DFT code (3 atoms): 15 s on 16 vCPUs (AMD EPYC).", "PBEsol single points of the bicrystal and the perfect crystal, in our DFT code (126 atoms): 367 s on 16 vCPUs (AMD EPYC).", "PBEsol single point of the cleaved cell, in our DFT code (126 atoms): 285 s on 32 vCPUs (AMD EPYC).", "RPBE relaxation of the bulk, in our DFT code (3 atoms): 15 s on 16 vCPUs (AMD EPYC).", "RPBE single points of the bicrystal and the perfect crystal, in our DFT code (126 atoms): 423 s on 16 vCPUs (AMD EPYC).", "RPBE single point of the cleaved cell, in our DFT code (126 atoms): 397 s on 32 vCPUs (AMD EPYC)."]}